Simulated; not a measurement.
{"formula": "Nb6BiSb", "space_group": "Pm-3", "property": "orbital make-up of the electronic states", "method": {"name": "r²SCAN, with Löwdin's projections of the states", "program": "our DFT code", "known_error": "In our tests on 61 crystals, our DFT code and VASP agreed within 0.05 eV on a centre and 1 point on a share nine times in ten, but another choice of orbitals often changes a share by 10 to 60% of itself, and typically moves a centre by 0.1 eV, or by 0.3 for an early metal's d and 0.7 for a metal's p."}, "notes": ["Our DFT code projects the states on free atoms' orbitals, made orthogonal by Löwdin's method, and our own script averages over energy, so counts and shares are approximate.", "A shell's centre is the mean energy of the middle 80% of its filled states, over all its element's atoms, and its marks are the means around their 10% and 90% points. Its count includes its share of the bonds, so a formally empty shell has one too.", "Energies are from the Fermi level, and states are counted down to −17 eV. A shell may have gaps between its marks, so its centre is a mean and needn't be a level. Weight in a distant band can pull a mark far out, and the centre too.", "Densities of states are of both spins, and are converged to about 5%, except beside narrow peaks and in dips. Those at the Fermi level are averaged over about 0.1 eV, so beside a steep edge they take in its tail.", "The rest of the states lies in shells that aren't named, such as most elements' outer s, or in no orbital, as between the atoms. Most metals' empty p shells aren't projected on, so their neighbours' counts and shares take in part of that weight.", "These states are calculated without spin–orbit coupling, which would split Bi 6p and Sb 5p."], "structure": {"cell": {"a": 5.317}, "sites": [["Nb", "6f", 0.2529, 0, 0.5], ["Bi", "1a", 0, 0, 0], ["Sb", "1b", 0.5, 0.5, 0.5]], "relaxed_in": "r²SCAN", "starting_structure": "a guess, made by putting other elements into another crystal's structure, and relaxing or resizing it with learned potentials"}, "values": {"filled_shells": {"Nb 4d": {"electrons_per_atom": 4.4, "centre_eV": -1.88, "lower_mark_eV": -4.5, "upper_mark_eV": -0.4}, "Bi 6s": {"electrons_per_atom": 1.4, "centre_eV": -12.2, "lower_mark_eV": -12.4, "upper_mark_eV": -10.0}, "Bi 6p": {"electrons_per_atom": 3.3, "centre_eV": -4.16, "lower_mark_eV": -5.5, "upper_mark_eV": -1.6}, "Sb 5s": {"electrons_per_atom": 1.3, "centre_eV": -10.62, "lower_mark_eV": -10.8, "upper_mark_eV": -8.3}, "Sb 5p": {"electrons_per_atom": 3.3, "centre_eV": -4.21, "lower_mark_eV": -5.5, "upper_mark_eV": -1.8}}, "states_at_the_fermi_level_per_eV_per_atom": 0.32, "mean_states_per_eV_per_atom_in_ranges_from_the_fermi_level": {"−1.5 to 0 eV": 1.04, "−0.3 to 0 eV": 0.77, "0 to 0.3 eV": 0.26, "0 to 1.5 eV": 0.47}, "shares_at_the_fermi_level_percent": {"Nb 4d": 92, "Sb 5p": 1, "Bi 6p": 1, "the rest": 5}, "states_at_the_fermi_level_per_eV_per_atom_of_its_element": {"Nb 4d": 0.4, "Bi 6s": 0.005, "Bi 6p": 0.023, "Sb 5s": 0.004, "Sb 5p": 0.031}}, "ground_state": {"method": "r²SCAN", "program": "our DFT code", "energy_above_hull_meV_per_atom": 3, "magnetic_order": "none"}, "notes_on_the_results": {"notes": ["Within 1.5 eV of the Fermi level the density of states, per eV and atom and averaged over about 0.1 eV, is highest (1.49) at −0.45 eV. It stays above half of that from −1.13 to −0.18 eV. Within 1.5 eV of the Fermi level it is lowest (0.26) at +0.15 eV."]}, "run_times": {"this_property": ["Our DFT code, r²SCAN single point with density of states (8 atoms, 7×7×7 k-mesh, 13×13×13 k-mesh for the density of states): 22 s on 4 vCPUs (AMD EPYC)."]}}